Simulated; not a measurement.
{"formula": "FrLi2I3", "space_group": "P-4m2", "property": "effective masses", "method": {"name": "r²SCAN+rVV10 without spin–orbit coupling or phonons, as the bare bands' conductivity masses, averaged over each edge's carriers at 300 K", "program": "The DFT code and BoltzTraP2 26.3.1"}, "notes": ["A carrier's mass is the harmonic mean over directions.", "The distance to the next band is the least at one k-point, among the states within 0.1 eV of the edge.", "Spin–orbit coupling on its heavy atoms can change the masses markedly.", "Spin–orbit coupling splits a degenerate valence top, and can make the holes' density-of-states mass lighter.", "The remaining notes are on the crystal's structure and ground state.", "Nearly all the compounds of Fr from which the hull is built are copies of like elements' compounds, so a missing competing phase is likelier than usual.", "The gap of a halide in r²SCAN+rVV10 is typically 25 to 35% too narrow, by our tests.", "With spin–orbit coupling a gap in r²SCAN+rVV10 is usually too narrow, so it needn't be nearer the real one than the gap without."], "caution": "Some of these results are doubtful; see the notes after them.", "values": {"electron_mass_mₑ": 0.33, "electron_masses_by_direction_mₑ": {"in the ab plane": 0.31, "along c": 0.38}, "electron_density_of_states_mass_mₑ": 0.32, "effective_density_of_conduction_states_at_300_K_per_cm3": 4.6e+18, "conduction_bottom_at": "Γ", "distance_to_the_next_conduction_band_eV": 0.19, "hole_mass_mₑ": 3.9, "hole_masses_by_direction_mₑ": {"in the ab plane": 2.9, "along c": 12}, "hole_density_of_states_mass_mₑ": 8.5, "effective_density_of_valence_states_at_300_K_per_cm3": 6.2e+20, "valence_top_at": "Γ", "distance_to_the_next_valence_band_eV": 0.0}, "structure": {"cell": {"a": 4.573, "c": 10.793}, "sites": [["Fr", "1a", 0, 0, 0], ["Li", "2g", 0, 0.5, 0.3586], ["I", "1d", 0, 0, 0.5], ["I", "2f", 0.5, 0.5, 0.2106]], "relaxed_in": "r²SCAN+rVV10", "starting_structure": "a guess, made by putting other elements into another crystal's structure, with its cell estimated from like compounds, by learned potentials and a fit to DFT's volumes"}, "ground_state": {"method": "r²SCAN+rVV10", "program": "dft", "energy_above_hull_meV_per_atom": 9, "magnetic_order": "none"}, "notes_on_the_results": {"notes": ["Two bands meet at the valence top, to within 5 meV.", "The remaining notes are on the crystal's structure and ground state.", "The crystal lies 9 meV per atom above another structure of this formula, one built by analogy with a form of CsLi₂I₃, in space group Cmcm."], "on_the_method": {"known_error": "We have no test on bands as narrow as its holes', whose masses depend strongly on the functional, and whose real carriers often hop as small polarons, while in our tests the electrons' masses of 12 semiconductors were 8% off HSE06's."}}, "run_times": {"this_property": ["r²SCAN+rVV10 single point with band energies, 2 runs (6 atoms, 75 k-points): 30 s (bands at 40 k-points) and 32 s (bands at 42 k-points) on 4 vCPUs (Intel Xeon).", "r²SCAN+rVV10 single point with band energies, 4 runs (6 atoms, 75 k-points): from 15 s to 35 s (both of those: bands at 320 k-points) on 16 vCPUs, summing to 92 s.", "BoltzTraP2, band interpolation and Boltzmann transport (6 atoms, 7 bands, 455 irreducible k-points): 15 s on 4 vCPUs (AMD EPYC).", "Together these used 30 vCPU-minutes."]}}